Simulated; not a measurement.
{"property": "nucleation of a metal on a surface: a small cluster, flat against heaped", "metal": "Ir", "atoms": 5, "substrate": "α-cristobalite SiO₂(101) with 2.4 OSiMe₃ and 2.4 OH per nm²", "series": ["Ir clusters on α-cristobalite SiO₂(101) with 2.4 OSiMe₃ and 2.4 OH per nm², by the number of atoms", "Clusters of 5 atoms on α-cristobalite SiO₂(101) with 2.4 OSiMe₃ and 2.4 OH per nm², by the metal", "Clusters of 5 Ir atoms, by the substrate"], "slab": "The slab was cut from the bulk crystal, with two sheets of tetrahedra. Its lowest layers are held at the bulk's places, and their cut bonds are capped with H. Its top was annealed with the learned potential PET-MAD-S 1.6, and r²SCAN+rVV10 then chose among several forms. SiMe₃ took the place of H in half of the silanols. Its cell has 160 atoms. The groups are crowded, and this is one of several ways to place them.", "method": "Plane-wave PAW DFT, with a dipole correction, a 2×2 k-mesh and 0.03 eV of Gaussian smearing, from which the energies are extrapolated to none. r²SCAN+rVV10 (cutoff 570 eV) chose the structures. PBEsol (510 eV) and rev-vdW-DF2 (510 eV) relaxed those again wherever they give a value, with no wider search. All are on r²SCAN+rVV10's lattice. In the DFT code each final energy had a search for lower electronic states with collinear spins, which doesn't try every magnetic order. There is no spin–orbit, zero-point or thermal term, and no vibrations were calculated. The free atom is in each method's lowest state, which needn't be the real atom's.", "search": "The learned potentials PET-MAD-S v1.6.0 and PET-OMat-S v1.0.0 (with D3) and a third one relaxed 630 random, grown and altered starts, some of them as deep as the lone adatom, and any that split or came within 4.3 Å of its periodic image was dropped. r²SCAN+rVV10 at 450 eV on a 1×1 k-mesh shifted off Γ began to relax 52 of their low structures, and went on with 11, of which 5 had the full settings. A potential also chose some of the relaxations' steps, but every structure here ends on DFT's own forces (at most 0.06 eV/Å, or 0.08 in the other relaxed methods). PBEsol's values for the flat cluster of 3 are from another structure, which another search had chosen, and which is 0.25 eV lower in that method.", "definitions": "A cluster is heaped if an atom sits on top of others, or stands over 1.2 Å above one and clearly further from the slab, so an upright one counts. Any other is called flat, and can be tilted, puckered or even three-dimensional. Either may be a saddle. One under which a bond of the slab has parted counts apart, as reacted. Reactions, alloying and defects weren't searched for. But for their difference, the energies are of the lower of flat and heaped, and a positive binding is a gain.", "known_errors": "This method missed our own marks against measurements. In r²SCAN+rVV10, dimers' binding on metals had a median error of 47% (0.09 eV; always guessing the measured median gives 34%), too strong in 6 of 14, with the right sign in 10 of 11 changes over 0.1 eV. Lone atoms' binding, nearly all on metals, had a median error of 26% (0.53 eV; always guessing the measured median gives 15%), too strong in 21 of 26, with the right sign in 48 of 62 changes over 0.1 eV. Whether the flat cluster of six is the lower gave the observed wetting in 50 of 59 pairs, and wrongly said 'wets' in 9 and 'does not wet' in 0, while guessing that metals alone are wetted gets 50. No nitride, silica or passivated face was among these. A search of twice the effort from another seed, on 25 random pairs of this sort, ended over 0.1 eV lower for 8 of 129 structures and as much higher for 1 (by at most 1.2 eV, or 11% of that one's binding against free atoms). It found 6 forms that the first hadn't, and missed 3. With a denser mesh (and a metal one layer thicker) or a wider sheet, the binding per atom of 12 clusters of four against free atoms moved by at most 0.09 eV (2%). Heaped less flat moved by at most 0.11 eV (10% of its mean size), but for one case whose new search missed the lowest heap, by 2.0 eV.", "doubts": ["Some of these results are doubtful; see the notes after them."], "note": "Its flat form's atoms differ in height by 2.0 Å, so that form isn't a level layer.", "energies_eV": {"heaped less flat, for the whole cluster (positive if flat is lower)": {"r²SCAN+rVV10": -0.1}, "binding per atom, against lone adatoms": {"r²SCAN+rVV10": 2.23, "PBEsol": 2.34, "rev-vdW-DF2": 2.33}, "binding of the last atom, against a lone adatom": {"r²SCAN+rVV10": 2.87, "rev-vdW-DF2": 3.02}, "energy per atom over the bulk metal": {"r²SCAN+rVV10": 3.5, "PBEsol": 3.43, "rev-vdW-DF2": 3.41}, "binding per atom, against free atoms": {"r²SCAN+rVV10": 4.08, "PBEsol": 4.94, "rev-vdW-DF2": 4.3}, "binding against two clusters, of 3 and 2 atoms": {"r²SCAN+rVV10": 3.64, "PBEsol": 4.87, "rev-vdW-DF2": 3.91}}, "agreement_on_the_sign": {"binding per atom, against lone adatoms": "all 3 methods agree"}, "changes_of_form": ["In PBEsol the flat cluster reacted with the surface.", "In rev-vdW-DF2 the flat cluster reacted with the surface."], "reacted_over_the_lowest_intact_in_r²SCAN+rVV10_eV": -2.43, "structures_in_r²SCAN+rVV10": {"surface_cell_ang": [[12.86, 0.0], [-2.05, 12.69]], "flat": {"shape": "three-dimensional", "raised_atoms": 0, "distances_between_neighbours_ang": [2.31, 2.34, 2.36, 2.37, 2.42, 2.54, 3.3], "each_atom's_nearest_in_the_slab_ang": ["H 2.13, H 2.29, C 2.61", "H 2.01, C 2.65", "O 2.52", "H 1.72, C 2.39, O 2.48", "H 1.86, H 2.10, H 2.12, C 2.23"], "heights_over_the_clean_slab's_highest_atom_but_H_ang": [-0.76, -0.15, -2.11, -1.51, -1.12], "largest_move_of_a_slab_atom_but_H_ang": 0.93, "bader_charge_e": 0.04, "atoms'_Hirshfeld_moments_muB": [1.1, 0.5, 0.9, 0.1, 0.3], "moment_of_the_cell_muB": 3.0, "highest_filled_and_lowest_empty_level_on_the_mesh_from_the_vacuum_eV": [-3.64, -3.18], "binding_within_the_cluster_lifted_off_and_frozen_eV": 17.61, "binding_of_that_frozen_cluster_to_the_slab_eV": 2.69, "distance_to_its_periodic_image_ang": 8.9, "atoms_from_its_middle_ang": ["Ir 0.99 -1.70 0.37", "Ir 1.80 0.37 0.98", "Ir -0.68 -0.78 -0.98", "Ir 0.16 1.41 -0.38", "Ir -2.25 0.70 0.01"], "nearest_slab_atoms_ang": ["H -0.18 2.88 0.45", "H -3.96 -0.01 -0.23", "H 3.37 1.60 0.77", "H -4.01 1.84 0.18", "H -1.80 1.98 -1.62", "H 0.15 -3.65 0.55", "C -4.44 0.83 0.41", "H 1.11 -3.54 -0.99", "C 0.60 3.72 0.04", "O -1.11 2.44 -2.23", "H 2.42 -0.81 -1.45", "O -1.12 -1.96 -3.17", "H 2.48 2.58 2.04", "C 0.31 -4.08 -0.46", "H -4.44 0.62 1.49", "C 3.17 2.63 1.18", "H 4.54 -0.18 0.59", "H 0.09 4.25 -0.77", "O -0.11 0.44 -3.78", "H -1.90 -2.58 1.26", "H -0.61 -4.00 -1.02", "H 0.46 4.29 0.97", "Si 2.44 3.65 -0.21", "Si -0.17 -1.11 -4.20", "O 2.78 2.95 -1.66", "O -2.71 -3.40 -1.63"]}, "heaped": {"shape": "three-dimensional", "raised_atoms": 1, "distances_between_neighbours_ang": [2.46, 2.48, 2.49, 2.49, 2.51, 2.53, 2.54, 2.56, 2.58], "each_atom's_nearest_in_the_slab_ang": ["H 1.92, C 2.41", "H 1.79, H 1.92, C 2.33, C 2.52", "H 2.00, H 2.12, C 2.35", "H 1.87, H 1.95, C 2.48, C 2.53, Si 2.79", "H 3.21"], "heights_over_the_clean_slab's_highest_atom_but_H_ang": [-1.44, -0.08, -0.99, -0.9, 0.92], "largest_move_of_a_slab_atom_but_H_ang": 2.24, "bader_charge_e": -0.05, "atoms'_Hirshfeld_moments_muB": [0.9, 0.4, -0.1, 0.3, 1.3], "moment_of_the_cell_muB": 3.0, "highest_filled_and_lowest_empty_level_on_the_mesh_from_the_vacuum_eV": [-3.88, -3.11], "binding_within_the_cluster_lifted_off_and_frozen_eV": 17.06, "binding_of_that_frozen_cluster_to_the_slab_eV": 3.34, "distance_to_its_periodic_image_ang": 10.2, "atoms_from_its_middle_ang": ["Ir -1.05 0.49 -0.94", "Ir -1.07 -1.68 0.42", "Ir 1.09 -0.80 -0.50", "Ir 1.06 1.69 -0.40", "Ir -0.03 0.31 1.42"], "nearest_slab_atoms_ang": ["H -2.55 -1.69 1.42", "H 0.28 3.35 -0.03", "H -0.46 -3.45 -0.03", "H -2.72 1.34 -0.58", "H 2.87 1.30 0.21", "H 1.28 -2.48 -1.57", "H 2.29 -2.47 0.02", "C -3.34 -2.13 0.65", "C 2.24 -2.78 -1.06", "C -3.35 0.94 -1.45", "H 2.28 0.66 -2.28", "H -3.36 -0.15 -1.53", "C 1.09 4.16 -0.18", "H -0.49 2.77 -2.07", "C -1.32 -4.00 -0.54", "C 3.51 2.20 -0.04", "H -3.09 1.39 -2.41", "Si -2.94 -3.14 -0.89", "H 3.10 -2.37 -1.60", "Si 2.84 3.80 -0.75", "H -4.01 -1.29 0.47", "H -3.84 -2.83 1.34", "O 3.02 0.23 -2.77", "H 1.12 4.63 0.81", "O -1.11 -0.90 -3.81", "H 0.61 4.82 -0.90", "H 4.26 1.80 -0.73", "H -1.50 -4.86 0.11", "H -0.87 -4.32 -1.48", "H 3.97 2.45 0.92", "O -2.83 -2.32 -2.32"]}, "reacted": {"shape": "planar", "distances_between_neighbours_ang": [2.32, 2.37, 2.49, 2.59, 2.59, 2.59], "each_atom's_nearest_in_the_slab_ang": ["H 1.55, C 2.04", "H 2.50", "C 1.98, O 2.24", "H 1.79, C 2.02", "H 1.57, H 1.75, C 2.04"], "heights_over_the_clean_slab's_highest_atom_but_H_ang": [-1.37, -0.71, -2.47, 0.45, -0.55], "slab_bonds_parted": {"C–H": 3, "C–Si": 1}, "largest_move_of_a_slab_atom_but_H_ang": 2.81, "bader_charge_e": 0.28, "atoms'_Hirshfeld_moments_muB": [0.1, 0.4, 0.1, 0.4, 0.0], "moment_of_the_cell_muB": 1.0, "highest_filled_and_lowest_empty_level_on_the_mesh_from_the_vacuum_eV": [-4.31, -3.43], "distance_to_its_periodic_image_ang": 9.1, "atoms_from_its_middle_ang": ["Ir -2.41 1.35 -0.44", "Ir -0.36 0.37 0.22", "Ir -0.24 -1.53 -1.54", "Ir 1.52 1.10 1.38", "Ir 1.49 -1.29 0.38"], "nearest_slab_atoms_ang": ["H -3.10 1.05 0.92", "H 1.67 -2.35 1.53", "H 2.46 -0.41 1.53", "C 0.68 -2.94 -0.50", "C 1.97 3.03 1.00", "C -3.25 -0.38 -1.10", "H 3.38 -1.76 -0.32", "H -1.35 3.27 -0.04", "O -1.32 -2.15 -3.40", "Si -2.31 -1.94 -0.66", "H 2.31 -1.02 -1.74", "H -3.00 3.65 -0.75", "O -1.21 2.02 -2.41", "H -0.43 1.70 -1.89", "H 2.53 3.33 1.91", "H 1.03 3.59 1.02", "H -3.29 -0.30 -2.20", "H -4.29 -0.39 -0.74", "C -2.27 3.90 0.02", "H 1.41 -3.49 -1.12", "H 0.06 -3.63 0.07", "H -2.72 3.81 1.01", "O 2.42 -0.75 -2.68", "Si -0.46 -1.35 -4.54", "O -0.38 0.20 -4.10", "C 4.25 -2.43 -0.54", "O -2.89 -3.19 -1.69", "H 4.65 0.36 0.97", "O 1.00 -2.00 -4.60", "Si 2.98 3.47 -0.49", "H 4.24 -3.22 0.22", "Si -2.74 -3.03 -3.28"]}}, "lone_adatom": {"binding_against_the_free_atom_eV": {"r²SCAN+rVV10": 1.85, "PBEsol": 2.61, "rev-vdW-DF2": 1.96}, "in_r²SCAN+rVV10": {"each_atom's_nearest_in_the_slab_ang": ["H 1.70, H 1.78, C 2.23, C 2.30"], "heights_over_the_clean_slab's_highest_atom_but_H_ang": [-1.31], "largest_move_of_a_slab_atom_but_H_ang": 0.74, "bader_charge_e": -0.02, "atoms'_Hirshfeld_moments_muB": [1.0], "moment_of_the_cell_muB": 1.0, "highest_filled_and_lowest_empty_level_on_the_mesh_from_the_vacuum_eV": [-4.5, -3.42]}}, "free_atom's_unpaired_electrons": {"r²SCAN+rVV10": 3.0, "PBEsol": 3.0, "rev-vdW-DF2": 3.0, "HSE06+D3(BJ)": 3.0}, "bulk_metal_cohesive_energy_eV": {"r²SCAN+rVV10": 7.58, "PBEsol": 8.38, "rev-vdW-DF2": 7.71}, "clean_slab_in_r²SCAN+rVV10": {"band_edges_from_the_vacuum_on_a_2x2_mesh_through_Gamma_eV": [-6.86, -0.93]}, "other_runs": "Those of the lone adatom, the clean slab and the other references are in this pair's record of two atoms, and each smaller cluster's in its own.", "notes_on_the_results": {"doubts": ["Under the lone adatom, a slab atom over 4.5 Å away moved by 0.7 Å, so its energy may include a change of the surface itself.", "The lone adatom lies 1.3 Å below the slab's highest atom but H, and so in the surface or a hollow of it.", "Under the flat cluster of 4, a slab atom over 4.5 Å away moved by 1.0 Å, so its energy may include a change of the surface itself.", "An atom of the flat cluster of 4 lies 1.7 Å below the slab's highest atom but H, and so in the surface or a hollow of it.", "Under the heaped cluster of 4, a slab atom over 4.5 Å away moved by 2.6 Å, so its energy may include a change of the surface itself.", "An atom of the heaped cluster of 4 lies 2.7 Å below the slab's highest atom but H, and so in the surface or a hollow of it.", "Under the flat cluster, a slab atom over 4.5 Å away moved by 0.9 Å, so its energy may include a change of the surface itself.", "An atom of the flat cluster lies 2.1 Å below the slab's highest atom but H, and so in the surface or a hollow of it.", "Under the heaped cluster, a slab atom over 4.5 Å away moved by 1.6 Å, so its energy may include a change of the surface itself.", "An atom of the heaped cluster lies 1.4 Å below the slab's highest atom but H, and so in the surface or a hollow of it.", "No energy in PBEsol is given that would use r²SCAN+rVV10's heaped cluster of 4. ", "With 1, 2, 3, 4 and 5 Ir a reacted structure lies lower in r²SCAN+rVV10, so the intact ones that the energies use are only metastable."]}, "run_times": ["relaxations with a learned potential, and not DFT, 5 runs (165 atoms): 1 to 40 s each on one shared H100.", "search for a cluster's structures on the learned potential PET-MAD-S v1.6.0 (165 atoms): 1,973 s on 8 vCPUs (Intel Xeon).", "search for a cluster's structures on the learned potential PET-OMat-S v1.0.0 (165 atoms): 1,815 s on 8 vCPUs (Intel Xeon).", "r²SCAN+rVV10 points of a first look at a cluster, in the DFT code, 8 runs (165 atoms): 348 to 1,431 s each on 8 vCPUs (AMD EPYC, AMD EPYC 9755, Intel Xeon).", "r²SCAN+rVV10 points of a first look at a cluster (first steps chosen on PET-MAD-S v1.6.0, corrected to them), in the DFT code, 12 runs (165 atoms): 327 to 1,234 s each on 8 vCPUs (AMD EPYC, Intel Xeon).", "r²SCAN+rVV10 points of a first look at a cluster (first steps chosen on PET-OMat-S v1.0.0, corrected to them), in the DFT code, 15 runs (165 atoms): 253 to 1,657 s each on 8 vCPUs (AMD EPYC, AMD EPYC 9755, Intel Xeon).", "r²SCAN+rVV10 points that relax a cluster (first steps chosen on PET-MAD-S v1.6.0, corrected to them), in the DFT code, 5 runs (165 atoms): 367 to 1,811 s each on 8 vCPUs (AMD EPYC, AMD EPYC 9755, Intel Xeon).", "r²SCAN+rVV10 points that relax a cluster (first steps chosen on PET-OMat-S v1.0.0, corrected to them), in the DFT code, 5 runs (165 atoms): 804 to 1,963 s each on 8 vCPUs (AMD EPYC, AMD EPYC 9755, Intel Xeon).", "r²SCAN+rVV10 points that relax a cluster, with the search for lower states (first steps chosen on PET-MAD-S v1.6.0, corrected to them), in the DFT code, 2 runs (165 atoms): 1,042 to 1,167 s each on 16 vCPUs (AMD EPYC).", "r²SCAN+rVV10 points that relax a cluster, with the search for lower states (first steps chosen on PET-OMat-S v1.0.0, corrected to them), in the DFT code, 3 runs (165 atoms): 712 to 1,680 s each on 16 vCPUs (AMD EPYC, Intel Xeon).", "search for a cluster's structures at the lone adatom's depth, on the learned potential PET-MAD-S v1.6.0, 3 runs (165 atoms): 567 to 843 s each on 16 vCPUs (AMD EPYC).", "search for a cluster's structures at the lone adatom's depth, on the learned potential PET-OMat-S v1.0.0, 3 runs (165 atoms): 513 to 690 s each on 16 vCPUs (AMD EPYC, Intel Xeon).", "r²SCAN+rVV10 points of a first look at a cluster (first steps chosen on PET-MAD-S v1.6.0, corrected to them), in the DFT code, 8 runs (165 atoms): 26 to 41 s each on one H100.", "r²SCAN+rVV10 points of a first look at a cluster (first steps chosen on PET-OMat-S v1.0.0, corrected to them), in the DFT code, 9 runs (165 atoms): 24 to 43 s each on one H100.", "r²SCAN+rVV10 points that relax a cluster (first steps chosen on PET-MAD-S v1.6.0, corrected to them), in the DFT code (165 atoms): 32 s on one H100.", "PBEsol points that relax a cluster, with the search for lower states (first steps chosen on PET-MAD-S v1.6.0, corrected to them), in the DFT code (165 atoms): 1,914 s on 16 vCPUs (AMD EPYC 9755).", "rev-vdW-DF2 points that relax a cluster, with the search for lower states (first steps chosen on PET-MAD-S v1.6.0, corrected to them), in the DFT code (165 atoms): 1,940 s on 16 vCPUs (Intel Xeon).", "rev-vdW-DF2 points that relax a cluster, with the search for lower states, in the DFT code (165 atoms): 188 s on 16 vCPUs (AMD EPYC).", "r²SCAN+rVV10 single points of a cluster lifted off its slab, with the search for lower states, in the DFT code, 2 runs (5 atoms): 256 to 3,010 s each on 8 vCPUs (AMD EPYC, Intel Xeon).", "PBEsol points that relax a cluster, with the search for lower states (first steps chosen on PET-OMat-S v1.0.0, corrected to them), in the DFT code (165 atoms): 528 s on 16 vCPUs (Intel Xeon).", "rev-vdW-DF2 points that relax a cluster, with the search for lower states (first steps chosen on PET-OMat-S v1.0.0, corrected to them), in the DFT code (165 atoms): 1,432 s on 16 vCPUs (Intel Xeon)."]}